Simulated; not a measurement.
{"formula": "Ge2P2S6", "space_group": "P2_1/c", "property": "orbital make-up of the electronic states", "method": {"name": "r²SCAN, with Löwdin's projections of the states", "program": "our DFT code", "known_error": "In our tests on 61 crystals, our DFT code and VASP agreed within 0.05 eV on a centre and 1 point on a share nine times in ten, but another choice of orbitals often changes a share by 10 to 60% of itself, and typically moves a centre by 0.1 eV, or by 0.3 for an early metal's d and 0.7 for a metal's p."}, "notes": ["Our DFT code projects the states on free atoms' orbitals, made orthogonal by Löwdin's method, and our own script averages over energy, so counts and shares are approximate.", "A shell's centre is the mean energy of the middle 80% of its filled states, over all its element's atoms, and its marks are the means around their 10% and 90% points. Its count includes its share of the bonds, so a formally empty shell has one too.", "Energies are from the valence-band top, and states are counted down to −17 eV. A shell may have gaps between its marks, so its centre is a mean and needn't be a level. Weight in a distant band can pull a mark far out, and the centre too.", "The shares of the highest filled and the lowest empty state are means over any states that are degenerate with them. Those within 0.3 eV can differ, since a flatter band nearby can outweigh that state.", "The rest of the states lies in shells that aren't named, such as most elements' outer s, or in no orbital, as between the atoms.", "The remaining notes are on the crystal's structure and ground state.", "The gap in r²SCAN is typically 20 to 30% too narrow, by our tests."], "structure": {"cell": {"a": 6.346, "b": 7.65, "c": 11.441, "beta": 123.63}, "sites": [["Ge", "4e", 0.2522, 0.1827, 0.2061], ["P", "4e", 0.3734, 0.6021, 0.4231], ["S", "4e", 0.1416, 0.0094, 0.732], ["S", "4e", 0.1818, 0.6905, 0.5076], ["S", "4e", 0.4017, 0.2006, 0.5665]], "relaxed_in": "r²SCAN", "starting_structure": "a guess, made by putting other elements into another crystal's structure, and relaxing or resizing it with learned potentials"}, "values": {"filled_shells": {"Ge 4s": {"electrons_per_atom": 1.9, "centre_eV": -6.05, "lower_mark_eV": -10.8, "upper_mark_eV": -0.6}, "Ge 4p": {"electrons_per_atom": 1.8, "centre_eV": null, "lower_mark_eV": null, "upper_mark_eV": -0.7}, "P 3p": {"electrons_per_atom": 2.9, "centre_eV": null, "lower_mark_eV": null, "upper_mark_eV": -2.9}, "S 3p": {"electrons_per_atom": 4.5, "centre_eV": -2.61, "lower_mark_eV": -6.7, "upper_mark_eV": -0.6}}, "shares_within_0.3_eV_of_the_valence_band_top_percent": {"S 3p": 68, "Ge 4s": 15, "Ge 4p": 12, "P 3p": 1, "the rest": 3}, "shares_within_0.3_eV_of_the_conduction_band_bottom_percent": {"Ge 4p": 41, "S 3p": 23, "P 3p": 13, "Ge 4s": 1, "the rest": 22}, "shares_of_the_highest_filled_state_percent": {"S 3p": 68, "Ge 4p": 16, "Ge 4s": 13, "the rest": 2}, "shares_of_the_lowest_empty_state_percent": {"Ge 4p": 45, "S 3p": 26, "P 3p": 5, "Ge 4s": 1, "the rest": 23}}, "ground_state": {"method": "r²SCAN", "program": "our DFT code", "energy_above_hull_meV_per_atom": 46, "magnetic_order": "none"}, "notes_on_the_results": {"notes": ["Part of Ge 4p lies far down, among the s bands, which pull its lower mark down to −11.9 eV, and can pull its centre too, which comes out at −3.66 eV, so neither is given as a value.", "Part of P 3p lies far down, among the s bands, which pull its lower mark down to −13.4 eV, and can pull its centre too, which comes out at −7.26 eV, so neither is given as a value.", "The remaining notes are on the crystal's structure and ground state.", "Another structure of this formula, one built by analogy with a form of SnPS₃, in space group Pc, whose strongest bonds, judged by their lengths, form layers, lies 19 meV per atom below the crystal."]}, "run_times": {"this_property": ["Our DFT code, r²SCAN single point with density of states (20 atoms, 48 k-points, 432-point k-mesh for the density of states): 77 s on 16 vCPUs (AMD EPYC)."]}}